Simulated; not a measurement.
{"formula": "Sc2Pt5Au", "space_group": "Pbam", "property": "orbital make-up of the electronic states", "method": {"name": "r²SCAN, with Löwdin's projections of the states", "program": "our DFT code", "known_error": "In our tests on 61 crystals, our DFT code and VASP agreed within 0.05 eV on a centre and 1 point on a share nine times in ten, but another choice of orbitals often changes a share by 10 to 60% of itself, and typically moves a centre by 0.1 eV, or by 0.3 for an early metal's d and 0.7 for a metal's p."}, "notes": ["Our DFT code projects the states on free atoms' orbitals, made orthogonal by Löwdin's method, and our own script averages over energy, so counts and shares are approximate.", "A shell's centre is the mean energy of the middle 80% of its filled states, over all its element's atoms, and its marks are the means around their 10% and 90% points. Its count includes its share of the bonds, so a formally empty shell has one too.", "Energies are from the Fermi level, and states are counted down to −12 eV, or −17 for Sc 3d. A shell may have gaps between its marks, so its centre is a mean and needn't be a level. Weight in a distant band can pull a mark far out, and the centre too.", "Densities of states are of both spins, and are converged to about 5%, except beside narrow peaks and in dips. Those at the Fermi level are averaged over about 0.1 eV, so beside a steep edge they take in its tail.", "The rest of the states lies in shells that aren't named, such as most elements' outer s, or in no orbital, as between the atoms. Most metals' empty p shells aren't projected on, so their neighbours' counts and shares take in part of that weight.", "The d shell of Sc is wide enough to take in part of the neighbours' states, so its weight in the filled states and at the Fermi level can be too high.", "These states are calculated without spin–orbit coupling, which would split Au 5d and Pt 5d."], "structure": {"cell": {"a": 5.668, "b": 11.32, "c": 4.001}, "sites": [["Sc", "4g", 0.2402, 0.129, 0], ["Pt", "2b", 0, 0, 0.5], ["Pt", "4g", 0.2497, 0.3749, 0], ["Pt", "4h", 0.0047, 0.7506, 0.5], ["Au", "2d", 0, 0.5, 0.5]], "relaxed_in": "r²SCAN", "starting_structure": "a guess, made by putting other elements into another crystal's structure, and relaxing or resizing it with learned potentials"}, "values": {"filled_shells": {"Sc 3d": {"electrons_per_atom": 1.8, "centre_eV": -3.1, "lower_mark_eV": -5.9, "upper_mark_eV": -0.6}, "Pt 5d": {"electrons_per_atom": 9.0, "centre_eV": -3.22, "lower_mark_eV": -5.5, "upper_mark_eV": -1.1}, "Au 5d": {"electrons_per_atom": 9.6, "centre_eV": -4.86, "lower_mark_eV": -6.2, "upper_mark_eV": -2.3}}, "states_at_the_fermi_level_per_eV_per_atom": 0.41, "mean_states_per_eV_per_atom_in_ranges_from_the_fermi_level": {"−1.5 to 0 eV": 0.78, "−0.3 to 0 eV": 0.62, "0 to 0.3 eV": 0.27, "0 to 1.5 eV": 0.12}, "shares_at_the_fermi_level_percent": {"Pt 5d": 69, "Sc 3d": 9, "Au 5d": 5, "the rest": 17}, "states_at_the_fermi_level_per_eV_per_atom_of_its_element": {"Sc 3d": 0.15, "Pt 5d": 0.45, "Au 5d": 0.15}}, "ground_state": {"method": "r²SCAN", "program": "our DFT code", "energy_above_hull_meV_per_atom": 0, "magnetic_order": "none"}, "notes_on_the_results": {"notes": ["Within 1.5 eV of the Fermi level the density of states, per eV and atom and averaged over about 0.1 eV, is highest (0.88) at −1.00 eV. Within 1.5 eV of the Fermi level it is lowest (0.043) at +0.75 eV."]}, "run_times": {"this_property": ["Our DFT code, r²SCAN single point with density of states (16 atoms, 216 k-points, 1,152-point k-mesh for the density of states): 65 s on 16 vCPUs (AMD EPYC)."]}}